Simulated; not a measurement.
{"subject": "Segregation of O to the Σ5 (310)[001] symmetric tilt boundary of W (bcc)", "series": ["Guests at the Σ5 (310)[001] symmetric tilt boundary of W (bcc), in which the guest changes", "O at the grain boundaries of W (bcc), in which the boundary changes", "O at the Σ5 (310)[001] symmetric tilt boundary of bcc metals, in which the host changes"], "method": "Plane-wave PAW r²SCAN, at a cutoff of 540 eV, with no spin–orbit coupling, zero-point energy or entropy. The periodic cell has 130 sites and one guest for every 0.79 nm² of the boundary, 9.4 Å from its images. Its size is fixed, and its second boundary, whose atoms are held, is 13.3 Å away. The learned potential PET-MAD proposed forms at the boundary from 56 starts. r²SCAN relaxed 10 of those forms, mostly the likeliest to be lowest. The perfect crystal, in a cell of 128 sites, was searched likewise. The starts had the guest both on sites and in holes, and an atom that it replaces goes to the perfect crystal. A guest beside a vacancy wasn't tried, and a large one may lie lower there. Relaxations ran to 0.015 eV/Å, looser than the program's default, on 5 k-points with a Gaussian smearing of 0.25 eV. Each energy is a single point on 26 k-points, at a smearing of 0.15 eV, with a search for lower electronic states, extrapolated to no smearing. In those the program solves a few k-points and interpolates to the rest, which isn't its default, and the search's trials take a coarser mesh. The other cells' meshes are about as dense. The other methods are such single points on r²SCAN's lowest structures, scaled to their own volume of W: PBEsol (510 eV, lengths × 0.9952) and RPBE (510 eV, lengths × 1.0091). Neighbours are an element's atoms up to 1.25 times as far as its nearest. A segregation energy is a form's energy less that of the guest's lowest form in the perfect crystal, so a negative one means that the boundary binds it. Whether the guest would dissolve or precipitate isn't tested.", "known_errors": "In our tests on 14 cases in metals, twice the area moved the lowest segregation energy by 0.04 eV on average (6% of the mean size, and at most 0.20 eV), and the change in the work of separation by 0.05 eV on average (5% of the mean size, and at most 0.39 eV). Harder searches on other potentials found a form over 0.05 eV lower, in the bulk or at the boundary, in none of 40 random cases, and on the faces in 1 of 40.", "lab_check": "This sort missed its lab check, of segregation energies in metals. Differences between guests' enthalpies in one metal were off by 0.43 eV, or 139% of their measured size. The median of three of our higher-energy boundaries stood for a polycrystal. Ours is the lowest site's energy at 0 K, while a measurement is made hot, and averages over many sites.", "clean_boundary": {"method": "r²SCAN", "crystal": "bcc", "sigma": 5, "disorientation_deg": 36.87, "energy_J_m2": 2.387, "excess_volume_A": 0.31, "work_of_separation_J_m2": 5.77, "roomiest_hole_radius_A": 2.23, "roomiest_hole_radius_in_the_bulk_A": 1.77, "repeat_in_coincidence_cells": 1, "found_by": "A search of 2,115 trials on interatomic potentials, ranked by the learned PET-MAD, varied the grains' slide, the boundary's number of atoms and its repeat, at the crystal's composition. r²SCAN relaxed the lowest candidates, and this is the lowest of those that ended soundly, or the simplest that ties with it."}, "in_the_perfect_crystal": [{"form": "interstitial", "r²SCAN": {"nearest_site_of_the_clean_cell_A": 1.76, "guest_to_neighbours_A": {"W": [1.95, 1.95, 1.96, 1.96]}, "guest_Voronoi_volume_A3": 10.2, "largest_move_of_the_host_A": 0.19, "guest_Bader_charge_e": -1.31}}, {"form": "in place of W", "r²SCAN": {"site_without_the_guest": {"neighbours": "14 W at a mean 2.92 Å", "Voronoi_volume_A3": 15.9}, "guest_off_that_site_A": 1.28, "guest_to_neighbours_A": {"W": [2.05, 2.21, 2.21, 2.21, 2.21]}, "guest_Voronoi_volume_A3": 13.7, "largest_move_of_the_host_A": 0.16, "guest_Bader_charge_e": -1.23, "above_the_lowest_eV": 0.28}}], "at_the_boundary": [{"form": "interstitial, on the plane", "such_places_per_nm2": 6.3, "r²SCAN": {"nearest_site_of_the_clean_cell_A": 1.67, "guest_to_neighbours_A": {"W": [2.01, 2.02, 2.02, 2.23, 2.23]}, "guest_Voronoi_volume_A3": 11.4, "largest_move_of_the_host_A": 0.34, "guest_Bader_charge_e": -1.28, "segregation_energy_eV": -2.74}}, {"form": "interstitial, 0.9 Å from the plane", "such_places_per_nm2": 12.6, "r²SCAN": {"nearest_site_of_the_clean_cell_A": 1.61, "guest_to_neighbours_A": {"W": [1.95, 1.97, 2.05, 2.07]}, "guest_Voronoi_volume_A3": 12.3, "largest_move_of_the_host_A": 0.36, "guest_Bader_charge_e": -1.28, "segregation_energy_eV": -2.6}}, {"form": "interstitial, on the plane", "such_places_per_nm2": 6.3, "r²SCAN": {"nearest_site_of_the_clean_cell_A": 1.91, "guest_to_neighbours_A": {"W": [2.07, 2.07, 2.21, 2.21]}, "guest_Voronoi_volume_A3": 11.7, "largest_move_of_the_host_A": 0.19, "guest_Bader_charge_e": -1.27, "segregation_energy_eV": -2.57}}, {"form": "interstitial, 0.5 Å from the plane", "such_places_per_nm2": 12.6, "r²SCAN": {"nearest_site_of_the_clean_cell_A": 1.92, "guest_to_neighbours_A": {"W": [2.03, 2.06, 2.16, 2.17, 2.24]}, "guest_Voronoi_volume_A3": 11.2, "largest_move_of_the_host_A": 0.14, "guest_Bader_charge_e": -1.29, "segregation_energy_eV": -2.4}}, {"form": "interstitial, 0.5 Å from the plane", "such_places_per_nm2": 12.6, "r²SCAN": {"nearest_site_of_the_clean_cell_A": 1.52, "guest_to_neighbours_A": {"W": [1.95, 2.02, 2.04, 2.16]}, "guest_Voronoi_volume_A3": 12.1, "largest_move_of_the_host_A": 0.53, "guest_Bader_charge_e": -1.26, "segregation_energy_eV": -2.28}}, {"form": "off its site, 0.2 Å from the plane, with one W site left empty 1.5 Å away", "such_places_per_nm2": 12.6, "r²SCAN": {"site_without_the_guest": {"neighbours": "11 W at a mean 2.89 Å", "Voronoi_volume_A3": 16.9}, "guest_off_that_site_A": 1.51, "guest_to_neighbours_A": {"W": [2.01, 2.11, 2.12, 2.19]}, "guest_Voronoi_volume_A3": 14.4, "largest_move_of_the_host_A": 0.29, "guest_Bader_charge_e": -1.23, "segregation_energy_eV": -1.43}}], "lowest_form": {"segregation_energy_eV": {"r²SCAN": -2.74, "PBEsol": -2.66, "RPBE": -2.52}, "agreement": "The methods agree on the sign. In r²SCAN, PBEsol and RPBE the boundary binds the guest. They span 0.22 eV, or 8% of the largest."}, "cohesion": {"method": "The cell is parted at the weakest cut that was found for the clean boundary (others may be as weak) by 13 Å of vacuum, with a dipole correction, and relaxed. The change in the work of separation is the guest's energy on the faces less that in its lowest form at the boundary (Rice and Wang's measure), so a positive one strengthens it and a negative one embrittles it. This is ideal brittle parting, with no plasticity, and it matters only as far as the guest gathers there. r²SCAN relaxed 3 of the potential's forms on the faces.", "lab_check": "This sort passed its lab check, of the sign of a guest's effect on cohesion in metals. Most of those measurements are loose, and the size of the change is unchecked.", "with_the_guest_in_its_lowest_form_on_or_just_under_either_face": {"form": "added, 1.1 Å beyond the outermost plane of a face", "r²SCAN": {"guest_to_neighbours_A": {"W": [2.0, 2.0, 2.23]}, "largest_move_of_the_host_A": 0.08, "guest_Bader_charge_e": -1.16, "change_in_work_function_eV": 0.06, "segregation_energy_eV": -5.55}, "change_in_work_of_separation_eV_per_guest": {"r²SCAN": -2.81, "PBEsol": -2.63, "RPBE": -2.86}, "at_this_coverage": {"r²SCAN": {"J_m2": -0.57, "percent_of_the_clean_work": -9.8}}, "agreement": "The methods agree on the sign. In r²SCAN, PBEsol and RPBE it lowers the work of separation of the boundary. They span 0.23 eV, or 8% of the largest."}, "with_the_guest_left_where_that_cut_finds_it": {"form": "added, 1.4 Å beyond the outermost plane of a face", "r²SCAN": {"guest_to_neighbours_A": {"W": [1.93, 1.94]}, "largest_move_of_the_host_A": 0.2, "guest_Bader_charge_e": -1.1, "change_in_work_function_eV": 0.27, "segregation_energy_eV": -5.48}, "change_in_work_of_separation_eV_per_guest": {"r²SCAN": -2.74, "PBEsol": -2.56, "RPBE": -2.88}, "at_this_coverage": {"r²SCAN": {"J_m2": -0.55, "percent_of_the_clean_work": -9.6}}, "agreement": "The methods agree on the sign. In r²SCAN, PBEsol and RPBE it lowers the work of this parting, which isn't the easiest. They span 0.32 eV, or 11% of the largest."}}, "structure": {"about": "The lowest form at the boundary, relaxed in r²SCAN, in Å, from the guest outwards. The boundary is normal to z.", "cell": [[7.922, 5.011, 0.0], [-7.922, 5.011, 0.0], [0.0, 0.0, 26.677]], "atoms": "O 0.00 0.00 0.00; W 0.00 2.01 0.00; W 1.40 -0.40 1.40; W -1.40 -0.40 -1.39; W -1.79 -0.42 1.26; W 1.79 -0.42 -1.26; W -0.20 -2.41 2.19; W 0.20 -2.41 -2.20; W 0.23 0.65 -3.23; W -0.23 0.65 3.23; W -3.16 1.64 -0.01; W 3.16 1.64 0.01; W -1.58 -3.33 -0.01; W 1.58 -3.33 0.01; W 1.37 2.63 2.20; W -1.37 2.63 -2.20; W 1.81 2.63 -2.15; W -1.81 2.63 2.15; W 2.96 -2.40 2.17; W -2.97 -2.40 -2.17; W 2.96 0.65 3.22; W -2.96 0.65 -3.22; W -1.36 -1.38 -4.22; W -3.38 -2.36 2.13; W 1.36 -1.38 4.22; W 3.38 -2.36 -2.14; W -4.46 -0.37 -1.27; W 4.47 -0.37 1.27; W -3.39 0.63 3.16; W 3.39 0.62 -3.16; W -1.82 -1.38 4.20; W 1.82 -1.38 -4.20; W -0.28 4.64 1.26; W 0.28 4.64 -1.26; W -5.05 -0.38 1.23; W 5.05 -0.38 -1.23; W -0.24 3.64 4.20; W 0.24 3.64 -4.20; W 1.35 1.64 5.20; W -1.35 1.64 -5.20; W -1.83 1.63 5.18; W 1.83 1.63 -5.19; W -0.24 -3.38 5.19; W 0.24 -3.38 -5.19; W -0.25 -0.37 6.19; W 0.25 -0.37 -6.19; W -4.52 -1.39 -4.20; W 4.52 -1.39 4.20; W -4.98 -1.38 4.20; W 4.98 -1.38 -4.20; W -2.92 -0.37 -6.19; W 2.92 -0.37 6.19; W -6.10 0.65 -3.19; W 6.10 0.65 3.19; W -4.52 1.64 -5.19; W 4.52 1.64 5.19; W -3.42 -0.37 6.18; W 3.42 -0.37 -6.18; W -6.56 0.64 3.19; W 6.56 0.64 -3.19; W -4.99 1.63 5.18; W 4.99 1.63 -5.18; W -0.26 2.64 7.19; W 0.26 2.64 -7.20; W -1.32 -2.38 -7.19; W 1.33 -2.38 7.19; W -1.84 -2.38 7.19; W 1.84 -2.37 -7.19; W -2.91 2.64 -7.20; W 2.91 2.64 7.20; W 1.32 0.63 8.19; W -1.32 0.63 -8.19; W -3.43 2.64 7.19; W 3.43 2.64 -7.19; W -1.85 0.63 8.19; W 1.85 0.63 -8.19; W -6.08 -0.37 -6.18; W 6.09 -0.37 6.18; W -6.59 -0.37 6.18; W 6.59 -0.37 -6.18; W -0.27 -1.37 9.17; W 0.28 -1.36 -9.18; W -0.26 -4.38 8.19; W 0.27 -4.38 -8.19; W -4.49 0.64 -8.19; W 4.49 0.64 8.19; W -5.02 0.63 8.19; W 5.02 0.63 -8.19; W -2.89 -1.36 -9.18; W 2.89 -1.36 9.18; W -3.44 -1.36 9.17; W 3.45 -1.36 -9.17; W 1.31 3.65 9.17; W -1.31 3.65 -9.17; W -1.86 3.65 9.17; W 1.86 3.65 -9.17; W -0.28 1.62 10.18; W 0.29 1.62 -10.18; W -2.88 1.62 -10.19; W 2.88 1.62 10.18; W -1.30 -3.39 -10.18; W 1.30 -3.39 10.18; W -3.45 1.62 10.18; W 3.46 1.62 -10.18; W -1.87 -3.39 10.18; W 1.87 -3.39 -10.18; W -1.30 -0.36 -11.20; W 1.30 -0.36 11.20; W -1.87 -0.36 11.20; W 1.87 -0.36 -11.20; W -4.47 -0.36 -11.20; W 4.47 -0.36 11.20; W -0.28 4.65 11.20; W 0.29 4.65 -11.20; W -5.04 -0.36 11.20; W 5.04 -0.36 -11.20; W -0.37 -2.37 12.11; W 0.37 -2.37 -12.11; W 1.22 2.64 12.11; W -1.21 2.64 -12.11; W -1.95 2.64 12.11; W 1.96 2.64 -12.11; W -2.79 -2.37 -12.11; W 2.80 -2.37 12.11; W -3.54 -2.37 12.11; W 3.54 -2.37 -12.11; W 0.00 0.60 13.34; W -3.17 0.60 13.34; W 3.17 0.60 13.34; W -6.34 0.60 13.34; W 6.34 0.60 13.34"}, "run_times": ["relaxations with the learned potential PET-MAD, which propose the guest's sites, 4 runs (128 to 130 atoms): 50 to 150 s each on 16 vCPUs (AMD EPYC, Intel Xeon).", "r²SCAN relaxation, 18 runs (128 to 131 atoms): 142 to 2,734 s each on 8 vCPUs (AMD EPYC, AMD EPYC 9755, Intel Xeon).", "r²SCAN single point, with a search for lower electronic states, in the DFT code, 2 runs (128 to 130 atoms): 325 to 931 s each on 16 vCPUs (AMD EPYC).", "r²SCAN single point, with a search for lower electronic states, in the DFT code, 2 runs (128 to 129 atoms): 34 to 43 s each on one H200.", "PBEsol stresses of the perfect crystal, for its lattice, in the DFT code (1 atoms): 4 s on 16 vCPUs (AMD EPYC).", "PBEsol single point, with a search for lower electronic states, in the DFT code, 2 runs (128 to 129 atoms): 16 to 17 s each on one H200.", "RPBE stresses of the perfect crystal, for its lattice, in the DFT code (1 atoms): 5 s on 16 vCPUs (AMD EPYC).", "RPBE single point, with a search for lower electronic states, in the DFT code, 2 runs (128 to 129 atoms): 18 to 27 s each on one H200.", "r²SCAN single point, with a search for lower electronic states, in the DFT code, 9 runs (130 to 131 atoms): 51 to 102 s each on one H100.", "PBEsol single point, with a search for lower electronic states, in the DFT code, 5 runs (130 to 131 atoms): 26 to 42 s each on one H100.", "RPBE single point, with a search for lower electronic states, in the DFT code, 5 runs (130 to 131 atoms): 25 to 42 s each on one H100.", "r²SCAN relaxation, 6 runs (129 to 131 atoms): 18 to 30 s each on one H100."]}